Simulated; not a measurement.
{"formula": "SrSc2Pt9", "space_group": "R-3m", "property": "Bader charges", "method": {"name": "r²SCAN, with Bader's analysis of the density", "program": "our DFT code", "known_error": "In our tests on over 100 crystals, our DFT code's and VASP's mean charges of an element differed by 0.01 e in the median, and by about 0.3 e at most, in perchlorates, where our DFT code's match a calculation with all the electrons."}, "notes": ["Sites are numbered by element in the order of the structure's list, and are given only where an element's atoms differ by 0.05 e or more.", "A Bader charge is not an oxidation state: in a salt it's usually smaller, and in an alloy it also counts how the atoms share the space.", "Our own script averages the atoms' charges, and gives any maximum of the density on a bond between two like atoms of a non-metal or metalloid to those atoms.", "Electrons between the atoms, as in an electride, count as an atom's unless the density has a maximum there.", "The values leave out spin–orbit coupling."], "structure": {"cell": {"a": 5.357, "c": 26.027}, "sites": [["Sr", "3a", 0, 0, 0], ["Sc", "6c", 0, 0, 0.1427], ["Pt", "3b", 0, 0, 0.5], ["Pt", "6c", 0, 0, 0.3327], ["Pt", "18h", 0.1636, 0.8364, 0.2461]], "relaxed_in": "r²SCAN", "starting_structure": "a guess, made by putting other elements into a known structure and scaling its cell"}, "values": {"mean_charges_e": {"Sr": 1.43, "Sc": 1.75, "Pt": -0.55}, "charges_of_unlike_sites_e": {"Pt1": -0.6, "Pt2": -0.38, "Pt3": -0.59}, "mean_basin_volumes_Å3": {"Sr": 16.5, "Sc": 11.3, "Pt": 19.6}}, "ground_state": {"method": "r²SCAN", "program": "our DFT code", "energy_above_hull_meV_per_atom": 183, "magnetic_order": "none"}, "run_times": {"this_property": ["Our DFT code, r²SCAN single point with Bader charges (12 atoms, 500 k-points): 60 s on 4 vCPUs (Intel Xeon)."]}}